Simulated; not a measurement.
{"material": "Pm-3m TiIr₃(100) on I-42m Cu₂CdSnTe₄(001)", "family": "metals on semiconductors and insulators", "design": {"substrate": "Cu2CdSnTe4", "film": "TiIr3", "fit": 1}, "method": "One abrupt interface between two stoichiometric slabs in vacuum, at 0 K, with the film strained to the substrate. Indices are on the axes of each space group's standard setting. Each crystal was relaxed beforehand in r²SCAN+rVV10 in VASP. The learned potential PET-MAD ranked its faces and endings, and with D3 chose the arrangement, and but for magnetic metals and some other magnets set the film's thinning and inner displacements and each slab's far face, which DFT holds as they are. r²SCAN+rVV10 in our DFT code (PAW, 480 eV, dipole correction) relaxed up to 6 Å on each side of the interface, and the same atoms of each slab alone, for up to three pairs of endings. The values are those of the pair with the highest work of separation less the cost of its two cuts, which is the potential's less what the bare slabs gain in DFT. Band edges are those of the unstrained bulk crystals in HSE06, plus any spin–orbit shift from r²SCAN in VASP, lined up by the atoms' potentials in each slab's middle, and followed to the interface along any field there.", "check_against_measurements": {"summary": "The barriers were compared with published measurements on 249 pairs, whatever face was measured and with a pair's two barriers related by its measured gap, and were 0.45 eV off for electrons and 0.53 for holes (root mean square), with the largest misses on wide gaps. Their differences between two substrates under one metal beat predicting none, though for electrons only narrowly without the gaps of over 5 eV, but those between two metals on one substrate didn't: they were 0.44 eV off against 0.38, though 70% of those measured at 0.2 eV or more had the right sign. The works were compared with those of 62 pairs, mostly from liquid drops on ceramics or glass and then raised by 28% (the median by which the solid metals' calculated surface energies exceed their liquids' measured surface tensions), and were 0.76 J/m² too high on average, most of all on nitrides, SiC and diamond, and their differences were worse than predicting none (1.04 against 0.54 J/m²). The dipole is unchecked. Where two metals' barriers were calculated to differ by 0.65 eV or more, the measured difference was typically a third of that, so a ranking of metals is the calculation's, and may not hold in real contacts. The 25 electron barriers that were calculated at 0.6 eV or less, with 1.5 eV or more for holes, were 0.5 eV too low on average. About a fifth of the library was added after this comparison: most of its magnets, ordered alloys and semimetals, every crystal of over 24 atoms, and those with Pr, Nd or a noble gas. Eleven electron barriers with those metals, seven of them Cr's, were then 0.77 eV off, or 0.43 without Cr on BN, which was 2.2 eV too low. Three more were stopped unfinished.", "properties": {"electron barrier": {"bar": "missed, with an error in a change of substrate of 0.63 eV, against a bar of 0.40 and 1.31 for predicting no change", "least_change_taken_as_resolved": "0.65 eV"}, "hole barrier": {"bar": "missed, with an error in a change of substrate of 0.80 eV, against a bar of 0.40 and 1.71 for predicting no change", "least_change_taken_as_resolved": "0.8 eV"}}, "failed": {"a barrier's change between two metals on one substrate": "an error of 0.44 eV, against a bar of 0.40 and 0.38 for predicting no change", "work of separation": "an error in a change of 1.04 J/m², against a bar of 0.45 and 0.54 for predicting no change"}}, "warnings": ["Spin–orbit coupling may close or invert Cu₂CdSnTe₄'s gap, which these edges don't allow for, so they may be out by a few tenths of an eV.", "Nothing tests how far the two crystals would react in time, or whether this interface could be grown. Other faces, endings or oxygen contents can give very different values."], "caution": "Some of these results are doubtful; see the notes after them.", "substrate": {"formula": "Cu2CdSnTe4", "space_group": "I-42m", "lattice_lengths_A": [6.214, 6.214, 12.35], "face": "(001)", "cells_in_the_ending": 1, "outer_planes_before_relaxing": "Cu, Te₂ at 1.3 Å (the cut goes through a plane of Cu₂, and leaves it partly filled, with Cu)", "on_the_relaxed_bare_face": "each element's outermost atom lies at a depth of 0.0 Å for Te, 0.0 Å for Cu, 1.7 Å for Cd and 1.8 Å for Sn", "hse06_gap_eV": 0.51, "r2scan_rvv10_gap_without_spin_orbit_coupling_eV": 0.17, "spin_orbit_coupling_included": true, "bare_ionisation_energy_eV": 4.88, "bare_electron_affinity_eV": 4.37}, "film": {"formula": "TiIr3", "space_group": "Pm-3m", "lattice_lengths_A": [3.841, 3.841, 3.841], "face": "(100)", "cells_in_the_ending": 1, "outer_planes_before_relaxing": "TiIr, Ir₂ at 1.9 Å", "on_the_relaxed_bare_face": "each element's outermost atom lies at a depth of 0.0 Å for Ir and 0.1 Å for Ti", "note": "The lattice lengths are the unstrained crystal's, and the bare levels the strained film's.", "bare_work_function_eV": 5.06}, "fit": "5 cells of TiIr₃(100) on 2 of Cu₂CdSnTe₄(001), with [02-1] along [110], in 77.2 Å² and 124 atoms; the film is strained by +2.3% and +2.3% in the plane and −1.9% along its normal", "values": {"electron_barrier_eV": 0.42, "hole_barrier_eV": 0.09, "work_of_separation_J_per_m2": 2.81, "shortest_distance_across_A": 2.56, "interface_dipole_eV": 0.27}, "standard_errors": {"electron_barrier_eV": 0.2, "hole_barrier_eV": 0.2, "interface_dipole_eV": 0.2}, "definitions": {"electron_barrier_eV": "The substrate's conduction edge less the Fermi level.", "hole_barrier_eV": "The Fermi level less the substrate's valence edge.", "work_of_separation_J_per_m2": "The energy to part the interface into two relaxed slabs, with the film still strained.", "shortest_distance_across_A": "The shortest distance between an atom of the substrate and one of the film.", "interface_dipole_eV": "How far joining raises the film's levels against the substrate's, from where a common vacuum level puts them.", "standard_errors": "Rough allowances for tied endings, a field in a slab, charge in r²SCAN's bands or a semimetal's gap on the k-mesh. They aren't statistical, and leave out the method's own error."}, "search": ["the learned potential PET-MAD, with D3's dispersion, relaxed 32 placings of 2 pairs of endings, and has a work of separation of 2.79 J/m² for this one", "Cu₂CdSnTe₄ ends, before relaxing and in one cell of its face, in Cu, Te₂ at 1.3 Å (the cut goes through a plane of Cu₂, and leaves it partly filled, with Cu)", "TiIr₃ ends, before relaxing and in one cell of its face, in TiIr, Ir₂ at 1.9 Å"], "other_endings": ["in the same DFT with TiIr₃ ending in Ir₂, TiIr at 1.9 Å, which ranks 0.30 J/m² behind: electron barrier 0.39 eV, hole barrier 0.12 eV, dipole +0.42 eV and work of separation 2.55 J/m², with a bare work function of 5.18 eV for TiIr₃ and Ir–Cu nearest across (its joined cell's furthest atom, of Te, moved 2.20 Å; less sure, for charge in r²SCAN's own bands, a rearranged joined cell and a rearranged bare slab)"], "bonding": "shortest distance across 2.56 Å (Ir–Cu, the film's atom first); contacts within 1.17 times their covalent radii and 0.7 Å of both atoms' shortest: Ir–Cu 5.2 per nm² at 2.56–2.65 Å, Ir–Te 7.8 per nm² at 2.57–2.69 Å, Ti–Cu 5.2 per nm² at 2.64–2.78 Å, Ti–Te 7.8 per nm² at 2.79–3.09 Å, Ir–Cd 1.3 per nm² at 2.81 Å, Ti–Cd 2.6 per nm² at 3.14–3.31 Å", "structure": {"cell_A": [[6.214, 6.214, 0.0], [-6.214, 6.214, 0.0], [0.0, 0.0, 48.0]], "symbols": "Cu Te Te Cd Sn Te Te Cu Cu Te Te Cd Sn Te Te Cu Cu Te Te Cd Sn Te Te Cu Cu Te Te Cd Sn Te Te Cu Cu Te Te Cd Sn Te Te Cu Cu Te Te Cd Sn Te Te Cu Cu Te Te Cd Sn Te Te Cu Cu Te Te Cd Sn Te Te Cu Ir Ir Ti Ir Ir Ir Ti Ir Ir Ir Ti Ir Ir Ir Ti Ir Ir Ir Ti Ir Ir Ir Ti Ir Ir Ir Ti Ir Ir Ir Ti Ir Ir Ir Ti Ir Ir Ir Ti Ir Ir Ir Ti Ir Ir Ir Ti Ir Ir Ir Ti Ir Ir Ir Ti Ir Ir Ir Ti Ir", "substrate_atoms": 64, "positions_from_the_learned_potential_A": [[-3.1, 6.24, 7.43], [-1.33, 7.89, 7.42], [1.37, 4.56, 7.42], [-3.11, 9.31, 9.13], [-0.0, 12.42, 9.2], [-4.66, 7.75, 10.94], [4.66, 4.67, 10.94], [0.0, 3.11, 12.26], [-3.11, 6.21, 12.26], [1.57, 4.65, 13.6], [-1.57, 7.78, 13.6], [0.0, 0.0, 15.35], [3.11, 3.11, 15.35], [4.65, 4.65, 17.1], [1.57, 1.57, 17.1], [-3.11, 6.21, 18.44], [0.0, 3.11, 18.44], [-1.54, 7.75, 19.77], [1.54, 4.67, 19.77], [3.11, 3.11, 21.53], [0.0, 0.0, 21.53], [1.54, 1.54, 23.28], [4.67, 4.67, 23.28], [0.0, 3.11, 24.61], [-3.11, 6.21, 24.61], [1.56, 4.71, 26.14], [-1.45, 7.64, 25.89], [-0.2, 12.11, 27.47], [-2.81, 9.31, 27.64], [3.82, 6.37, 29.43], [0.97, 1.93, 28.98], [-1.14, 3.68, 29.56], [3.11, 6.24, 7.43], [-1.33, 1.68, 7.42], [1.37, 10.78, 7.42], [3.1, 9.31, 9.13], [-0.0, 6.21, 9.2], [1.55, 7.75, 10.94], [-1.56, 4.67, 10.94], [0.0, 9.32, 12.26], [3.11, 6.21, 12.26], [-4.65, 4.65, 13.6], [-1.57, 1.57, 13.6], [0.0, 6.21, 15.35], [-3.11, 3.11, 15.35], [-1.57, 4.65, 17.1], [1.57, 7.78, 17.1], [3.11, 6.21, 18.44], [-0.0, 9.32, 18.44], [4.67, 7.75, 19.77], [1.54, 10.89, 19.77], [-3.11, 3.11, 21.53], [0.0, 6.21, 21.53], [1.54, 7.75, 23.28], [-1.54, 4.67, 23.28], [0.0, 9.32, 24.61], [3.11, 6.21, 24.61], [-4.57, 4.61, 25.88], [4.6, 7.79, 25.86], [0.83, 5.39, 28.85], [-2.88, 3.29, 27.76], [-2.43, 6.33, 29.41], [0.84, 8.5, 28.9], [-1.2, 10.09, 29.47], [2.51, 2.61, 40.58], [0.02, 1.37, 40.58], [0.64, 3.24, 38.83], [-4.33, 6.96, 38.84], [2.51, 2.61, 36.92], [0.02, 1.37, 36.92], [0.64, 3.24, 35.09], [-4.33, 6.97, 35.04], [2.53, 2.62, 33.11], [0.03, 1.38, 33.14], [0.66, 3.26, 31.41], [-4.32, 6.97, 31.22], [0.03, 7.58, 40.58], [-2.46, 6.34, 40.58], [-1.84, 8.21, 38.83], [-0.6, 5.72, 38.84], [0.02, 7.58, 36.92], [-2.46, 6.34, 36.92], [-1.85, 8.2, 35.1], [-0.6, 5.73, 35.04], [0.01, 7.58, 33.13], [-2.47, 6.32, 33.11], [-1.82, 8.24, 31.4], [-0.6, 5.65, 31.22], [-4.94, 5.09, 40.58], [-1.22, 10.07, 40.58], [5.62, 5.72, 38.83], [0.64, 9.44, 38.84], [-4.95, 5.1, 36.92], [-1.22, 10.07, 36.92], [5.61, 5.72, 35.1], [0.64, 9.44, 35.04], [-4.92, 5.11, 33.15], [-1.22, 10.08, 33.16], [5.69, 5.71, 31.44], [0.62, 9.49, 31.28], [-1.22, 3.85, 40.58], [2.51, 8.83, 40.58], [-3.08, 4.48, 38.83], [-1.85, 1.99, 38.84], [-1.22, 3.85, 36.92], [2.51, 8.82, 36.92], [-3.08, 4.48, 35.1], [-1.85, 1.98, 35.04], [-1.23, 3.84, 33.14], [2.5, 8.8, 33.15], [-3.1, 4.39, 31.38], [-1.86, 1.97, 31.3], [3.75, 6.34, 40.58], [1.26, 5.1, 40.58], [1.89, 6.96, 38.83], [3.13, 4.47, 38.84], [3.75, 6.34, 36.92], [1.26, 5.1, 36.92], [1.89, 6.95, 35.1], [3.12, 4.46, 35.05], [3.73, 6.33, 33.15], [1.26, 5.11, 33.13], [1.8, 7.0, 31.37], [3.16, 4.5, 31.25]], "relaxed_positions_A": [[-3.1, 6.24, 7.43], [-1.33, 7.89, 7.42], [1.37, 4.56, 7.42], [-3.11, 9.31, 9.13], [-0.0, 12.42, 9.2], [-4.66, 7.75, 10.94], [4.66, 4.67, 10.94], [0.0, 3.11, 12.26], [-3.11, 6.21, 12.26], [1.57, 4.65, 13.6], [-1.57, 7.78, 13.6], [0.0, 0.0, 15.35], [3.11, 3.11, 15.35], [4.65, 4.65, 17.1], [1.57, 1.57, 17.1], [-3.11, 6.21, 18.44], [0.0, 3.11, 18.44], [-1.54, 7.75, 19.77], [1.54, 4.67, 19.77], [3.11, 3.11, 21.53], [0.0, 0.0, 21.53], [1.54, 1.54, 23.28], [4.67, 4.67, 23.28], [0.0, 3.11, 24.61], [-3.11, 6.21, 24.61], [1.56, 4.71, 26.15], [-1.45, 7.64, 25.88], [-0.23, 12.06, 27.45], [-2.85, 9.26, 27.66], [3.82, 6.39, 29.46], [0.95, 1.89, 29.0], [-1.16, 3.71, 29.57], [3.11, 6.24, 7.43], [-1.33, 1.68, 7.42], [1.37, 10.78, 7.42], [3.1, 9.31, 9.13], [-0.0, 6.21, 9.2], [1.55, 7.75, 10.94], [-1.56, 4.67, 10.94], [0.0, 9.32, 12.26], [3.11, 6.21, 12.26], [-4.65, 4.65, 13.6], [-1.57, 1.57, 13.6], [0.0, 6.21, 15.35], [-3.11, 3.11, 15.35], [-1.57, 4.65, 17.1], [1.57, 7.78, 17.1], [3.11, 6.21, 18.44], [0.0, 9.32, 18.44], [4.67, 7.75, 19.77], [1.54, 10.89, 19.77], [-3.11, 3.11, 21.53], [0.0, 6.21, 21.53], [1.54, 7.75, 23.28], [-1.54, 4.67, 23.28], [0.0, 9.32, 24.61], [3.11, 6.21, 24.61], [-4.56, 4.61, 25.86], [4.61, 7.78, 25.85], [0.85, 5.39, 28.88], [-2.86, 3.29, 27.74], [-2.42, 6.33, 29.44], [0.84, 8.55, 28.92], [-1.2, 10.1, 29.46], [2.52, 2.61, 40.57], [0.03, 1.38, 40.57], [0.65, 3.24, 38.82], [-4.32, 6.96, 38.83], [2.51, 2.62, 36.91], [0.03, 1.37, 36.91], [0.65, 3.24, 35.08], [-4.32, 6.97, 35.07], [2.54, 2.62, 33.11], [0.04, 1.38, 33.13], [0.68, 3.27, 31.42], [-4.3, 6.97, 31.25], [0.03, 7.58, 40.57], [-2.46, 6.35, 40.57], [-1.83, 8.21, 38.82], [-0.6, 5.72, 38.83], [0.03, 7.59, 36.91], [-2.46, 6.34, 36.91], [-1.84, 8.2, 35.09], [-0.59, 5.72, 35.06], [0.02, 7.58, 33.12], [-2.46, 6.33, 33.12], [-1.82, 8.25, 31.43], [-0.61, 5.66, 31.27], [-4.94, 5.1, 40.57], [-1.21, 10.08, 40.57], [5.62, 5.73, 38.82], [0.65, 9.45, 38.83], [-4.94, 5.1, 36.91], [-1.21, 10.07, 36.91], [5.62, 5.73, 35.09], [0.65, 9.45, 35.07], [-4.93, 5.11, 33.16], [-1.22, 10.09, 33.16], [5.69, 5.71, 31.45], [0.61, 9.5, 31.31], [-1.21, 3.85, 40.57], [2.51, 8.84, 40.57], [-3.08, 4.48, 38.82], [-1.84, 1.99, 38.83], [-1.21, 3.86, 36.91], [2.51, 8.83, 36.91], [-3.07, 4.49, 35.09], [-1.84, 1.99, 35.06], [-1.22, 3.85, 33.14], [2.51, 8.82, 33.14], [-3.12, 4.4, 31.4], [-1.85, 1.97, 31.33], [3.76, 6.34, 40.57], [1.27, 5.11, 40.57], [1.9, 6.97, 38.82], [3.13, 4.48, 38.83], [3.76, 6.34, 36.91], [1.27, 5.1, 36.91], [1.89, 6.96, 35.09], [3.13, 4.47, 35.07], [3.74, 6.34, 33.16], [1.27, 5.11, 33.13], [1.82, 7.0, 31.4], [3.19, 4.51, 31.27]], "largest_force_eV_per_A": 0.019}, "notes_on_the_results": {"known_limit": "Against measurements of liquid metals on crystals with a gap, this method's works of separation did worse than predicting no change. They are those of ideal, clean faces, and can be many times the measured ones, above all on diamond, SiC and nitrides. Our DFT code often warns that a k-mesh, which is shifted off Γ, lacks the crystal's symmetry. For 107 bulk crystals with that warning, the HSE06 gaps were within 0.1 eV of VASP's. Its effect on the slabs is untested. ", "warnings": ["Cu₂CdSnTe₄'s bare levels, and so the dipole, are those of its partly filled plane, and may be far from a real surface's. So may the line-up, where the crystals hardly bond.", "The Fermi level has reached r²SCAN's own valence band, whose carriers hold it back, so the barriers are less sure. The edges are read just behind the relaxed atoms.", "The joined cell has rearranged, moving an atom of Cu in Cu₂CdSnTe₄ by 2.0 Å, and another search could end elsewhere.", "The crystals have begun to react or mix, and the values include that. These atoms have lost at least half of their shortest bonds to their own crystal, and are bonded to the other: 1 Te of Cu₂CdSnTe₄ (from Sn to Ir).", "Alone, the slab of Cu₂CdSnTe₄ has rearranged, moving an atom of Cu by 1.3 Å. Its bare levels are that slab's, and the work is measured against it."]}, "run_times": ["structure search with the learned potential PET-MAD and D3 (124 atoms): 225 s on 16 vCPUs (AMD EPYC).", "r²SCAN+rVV10 potentials and edges of a bulk crystal in our DFT code (8 atoms): 8 s on 16 vCPUs (AMD EPYC).", "HSE06 band edges of a bulk crystal in our DFT code (8 atoms): 22 s on 16 vCPUs (Intel Xeon).", "r²SCAN+rVV10 relaxation of a slab in our DFT code, 5 runs (60 to 124 atoms): 42 to 626 s each on 16 vCPUs (AMD EPYC, Intel Xeon).", "r²SCAN+rVV10 single point of a slab in our DFT code, 2 runs (124 atoms): 222 to 399 s each on 60 vCPUs (Intel Xeon).", "r²SCAN+rVV10 single point of a slab in our DFT code, 3 runs (60 to 64 atoms): 40 to 162 s each on 16 vCPUs (AMD EPYC, Intel Xeon)."]}